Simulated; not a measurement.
{"material": "amorphous Ge₉As₈Se₈₃", "family": "chalcogenide glasses", "design": {"Ge": 9, "As": 8, "Sb": 0, "Si": 0, "Ga": 0, "chalcogens": {"Se": 100}}, "nominal_atomic_percent": {"Ge": 9, "As": 8, "Se": 83.0}, "method": "One small cell of this glass, which a learned potential quenched from the melt. r²SCAN-D3 in the DFT code relaxed the atoms without spin, in a cell whose volume the potential had set, and HSE06 was run on the result. A gap lies between a cell's highest filled and lowest empty levels at Γ. The gap without tail states leaves about four orbitals per hundred atoms out of each band. The formation energy is from the elements' crystals, with no correction. The quench is many orders of magnitude faster than any real melt's, and the glass has no hydrogen or pores, so a deposited film may be denser or lighter. This composition may crystallise or unmix when it is really melted. In tests r²SCAN-D3 lowered the potential's resting cells by 20 to 75 meV/atom, so the potential's structures are approximate.", "check_against_measurements": "None of these values has been checked against measurements.", "atoms_in_the_cell": {"As": 6, "Ge": 7, "Se": 64}, "shows_crystalline_order": false, "formation_energy_ev_per_atom": -0.008, "r2scan_gap_ev": 0.632, "r2scan_gap_without_tail_states_ev": 1.629, "hse06_gap_ev": 1.063, "hse06_gap_without_tail_states_ev": 2.227, "relaxation": {"converged": true, "steps": 33, "energy_change_ev": -3.041, "largest_force_left_ev_per_angstrom": 0.053}, "structure_from_the_learned_potential": {"cubic_cell_side_angstrom": 13.474, "positions_angstrom": {"As": [[4.068, 7.268, 3.093], [10.331, 12.728, 11.723], [9.025, 9.196, 6.11], [4.694, 2.904, 8.285], [2.611, 10.111, 4.903], [4.096, 12.479, 7.49]], "Ge": [[9.421, 6.421, 0.276], [5.543, 1.973, 2.659], [6.053, 5.225, 1.116], [0.016, 13.319, 2.635], [0.049, 0.77, 12.805], [11.435, 8.49, 3.85], [8.665, 9.592, 12.601]], "Se": [[7.025, 8.203, 7.07], [2.234, 0.47, 2.008], [7.893, 10.453, 4.377], [10.29, 3.295, 8.595], [0.348, 5.53, 4.512], [7.72, 2.558, 3.408], [2.126, 0.447, 7.311], [11.938, 9.55, 9.016], [7.573, 4.674, 6.243], [7.406, 1.284, 10.81], [7.808, 13.276, 9.006], [9.327, 2.522, 10.994], [3.857, 8.071, 5.356], [5.808, 9.887, 10.564], [4.318, 11.798, 5.185], [11.054, 4.124, 6.331], [5.364, 3.842, 10.416], [6.219, 6.143, 3.295], [8.714, 1.542, 1.521], [5.506, 13.23, 1.722], [2.953, 10.524, 8.326], [8.054, 4.501, 0.091], [13.295, 10.943, 2.537], [12.471, 3.895, 9.597], [13.038, 0.597, 4.843], [6.787, 11.042, 12.39], [7.868, 2.725, 7.387], [7.963, 6.279, 7.995], [13.012, 8.345, 5.679], [12.542, 13.259, 10.878], [4.945, 9.34, 2.212], [0.247, 8.058, 9.464], [11.217, 5.668, 1.66], [3.654, 10.863, 10.555], [4.517, 3.41, 1.068], [10.833, 10.579, 12.69], [12.392, 7.693, 1.802], [2.821, 10.302, 2.468], [1.534, 3.816, 3.406], [13.315, 4.516, 6.605], [8.388, 8.372, 1.147], [12.483, 10.326, 6.862], [9.835, 12.995, 6.212], [2.895, 6.285, 13.435], [4.347, 5.885, 9.819], [7.633, 12.514, 5.476], [10.239, 6.68, 11.493], [5.139, 6.788, 13.033], [3.811, 5.077, 7.673], [11.04, 10.772, 3.287], [8.447, 8.062, 10.781], [12.151, 3.837, 11.899], [3.417, 3.9, 4.835], [10.717, 0.844, 4.485], [9.605, 11.838, 9.556], [9.503, 7.382, 4.586], [13.418, 7.68, 11.774], [4.311, 1.744, 4.697], [2.013, 8.334, 12.667], [2.041, 13.028, 13.323], [2.581, 1.943, 9.061], [11.943, 0.769, 1.106], [7.814, 12.858, 1.429], [0.799, 3.027, 12.54]]}}, "structure_relaxed_by_dft": {"cubic_cell_side_angstrom": 13.474, "positions_angstrom": {"As": [[4.187, 7.442, 3.284], [10.352, 12.776, 11.547], [9.18, 8.944, 6.309], [3.68, 2.981, 8.435], [2.963, 10.24, 5.283], [3.832, 12.56, 7.959]], "Ge": [[9.08, 6.557, 0.2], [5.54, 1.758, 2.929], [5.731, 5.093, 1.207], [13.418, 13.238, 2.228], [0.082, 0.75, 12.399], [11.609, 8.513, 3.708], [8.523, 9.807, 12.519]], "Se": [[7.241, 7.693, 7.042], [2.17, 0.366, 1.633], [8.198, 10.424, 4.691], [10.453, 3.432, 9.329], [13.343, 4.804, 4.115], [7.817, 2.381, 3.276], [1.853, 0.251, 7.239], [12.373, 8.028, 8.513], [8.594, 4.555, 6.232], [7.846, 1.762, 10.998], [8.269, 0.675, 9.009], [9.959, 2.731, 11.573], [4.248, 8.257, 5.597], [6.319, 10.665, 10.115], [4.624, 11.962, 5.76], [11.272, 4.895, 6.895], [4.515, 3.807, 10.546], [6.24, 6.118, 3.279], [8.317, 1.529, 1.116], [5.562, 12.964, 2.102], [2.988, 10.366, 8.603], [7.664, 4.644, 13.408], [13.153, 10.898, 1.947], [12.356, 4.821, 9.892], [13.048, 0.59, 4.41], [6.878, 11.523, 12.248], [7.293, 2.792, 6.62], [8.482, 6.028, 8.176], [0.086, 8.321, 5.085], [12.533, 13.196, 10.546], [4.988, 9.426, 2.222], [0.877, 7.359, 9.636], [10.727, 5.626, 1.655], [4.042, 10.11, 10.676], [4.513, 3.05, 1.187], [10.742, 10.611, 12.563], [12.282, 7.383, 1.688], [2.9, 10.271, 2.859], [1.602, 3.702, 3.096], [12.894, 3.536, 6.115], [8.157, 8.558, 1.062], [12.951, 9.648, 6.923], [10.169, 13.266, 6.233], [2.355, 6.508, 0.466], [3.794, 6.008, 10.036], [8.025, 12.45, 5.89], [10.003, 6.973, 11.547], [4.566, 6.422, 13.061], [3.083, 5.24, 7.853], [11.112, 10.779, 3.21], [8.177, 8.302, 10.717], [12.804, 4.375, 12.127], [3.366, 3.984, 4.707], [10.751, 1.077, 4.313], [9.367, 12.015, 9.477], [9.683, 7.403, 4.508], [0.15, 8.47, 11.673], [4.082, 1.763, 4.845], [1.901, 8.69, 13.135], [1.922, 12.814, 13.005], [1.671, 1.678, 9.1], [11.982, 0.914, 0.712], [7.902, 12.764, 1.698], [1.152, 2.88, 12.121]]}}, "run_times": ["a learned potential's quench at 0.5 K/ps in LAMMPS, 4 melts to a run, 4 runs (400 atoms): 6,169 to 7,410 s each on 4 vCPUs (AMD EPYC).", "a learned potential's quench of 6 small cells in LAMMPS (78 atoms): 253 s on 4 vCPUs (AMD EPYC).", "r²SCAN-D3 relaxation, 6 runs (77 to 78 atoms): 410 to 934 s each on 16 vCPUs (AMD EPYC, Intel Xeon).", "r²SCAN-D3 single point, 6 runs (77 to 78 atoms): 10 to 27 s each on 16 vCPUs (AMD EPYC, Intel Xeon).", "HSE06 single point, 6 runs (77 to 78 atoms): 26 to 57 s each on 16 vCPUs (AMD EPYC, Intel Xeon)."]}